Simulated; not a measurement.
{"formula": "Ba3HfIr2O9", "space_group": "P6_3/mmc", "property": "a calculation that gave no result", "of": {"calculation": "the vibrations' shifts with pressure"}, "method": {"name": "the vibrations' shifts with pressure, for the crystal as relaxed in r²SCAN", "program": "dft"}, "notes": ["The remaining notes are on the crystal's structure and ground state.", "The ground state's band edges weren't searched for again with spin–orbit coupling, so its gap with that may be too wide. The ground state's two gaps alone don't show whether spin–orbit coupling has inverted the bands."], "caution": "The crystal's structure or ground state is in some doubt; see the notes after the results.", "structure": {"cell": {"a": 5.799, "c": 14.275}, "sites": [["Ba", "2b", 0, 0, 0.25], ["Ba", "4f", "1/3", "2/3", 0.0935], ["Hf", "2a", 0, 0, 0], ["Ir", "4f", "1/3", "2/3", 0.6638], ["O", "6h", 0.506, 0.012, 0.25], ["O", "12k", 0.1695, 0.339, 0.5825]], "relaxed_in": "r²SCAN", "starting_structure": "a guess, made by putting other elements into another crystal's structure, and relaxing or resizing it with learned potentials"}, "ground_state": {"method": "r²SCAN", "program": "dft", "energy_above_hull_meV_per_atom": 0, "magnetic_order": "none"}, "notes_on_the_results": {"notes": ["It was stopped before it finished.", "The remaining notes are on the crystal's structure and ground state.", "The ground state's bands, in r²SCAN, touch or overlap only slightly, and that functional can close a real gap."]}, "run_times": {"this_calculation": ["r²SCAN relaxation in a fixed cell, 5 runs (30 atoms, 324 k-points): from 33 s (2 steps) to 67 s (5 steps) on 16 vCPUs (Intel Xeon), summing to 3.7 min.", "r²SCAN DFPT Γ-point phonons with their ground state (30 atoms, 324 k-points): 4.2 h on 16 vCPUs (Intel Xeon).", "r²SCAN DFPT Γ-point phonons with their ground state, unfinished (30 atoms, 324 k-points): 5.0 h on 16 vCPUs (Intel Xeon).", "Together these used 148 vCPU-hours."]}}